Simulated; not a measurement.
{"material": "P-6m2 WC(10-11) on Pnma GeS(100)", "family": "metals on semiconductors and insulators", "design": {"substrate": "GeS", "film": "WC", "fit": 1}, "method": "One abrupt interface between two stoichiometric slabs in vacuum, at 0 K, with the film strained to the substrate. Indices are on the axes of each space group's standard setting. Each crystal was relaxed beforehand in r²SCAN+rVV10 in VASP. The learned potential PET-MAD ranked its faces and endings, and with D3 chose the arrangement, and but for magnetic metals and some other magnets set the film's thinning and inner displacements and each slab's far face, which DFT holds as they are. r²SCAN+rVV10 in our DFT code (PAW, 480 eV, dipole correction) relaxed up to 6 Å on each side of the interface, and the same atoms of each slab alone, for up to three pairs of endings. The values are those of the pair with the highest work of separation less the cost of its two cuts, which is the potential's less what the bare slabs gain in DFT. Band edges are those of the unstrained bulk crystals in HSE06, plus any spin–orbit shift from r²SCAN in VASP, lined up by the atoms' potentials in each slab's middle, and followed to the interface along any field there.", "check_against_measurements": {"summary": "The barriers were compared with published measurements on 249 pairs, whatever face was measured and with a pair's two barriers related by its measured gap, and were 0.45 eV off for electrons and 0.53 for holes (root mean square), with the largest misses on wide gaps. Their differences between two substrates under one metal beat predicting none, though for electrons only narrowly without the gaps of over 5 eV, but those between two metals on one substrate didn't: they were 0.44 eV off against 0.38, though 70% of those measured at 0.2 eV or more had the right sign. The works were compared with those of 62 pairs, mostly from liquid drops on ceramics or glass and then raised by 28% (the median by which the solid metals' calculated surface energies exceed their liquids' measured surface tensions), and were 0.76 J/m² too high on average, most of all on nitrides, SiC and diamond, and their differences were worse than predicting none (1.04 against 0.54 J/m²). The dipole is unchecked. Where two metals' barriers were calculated to differ by 0.65 eV or more, the measured difference was typically a third of that, so a ranking of metals is the calculation's, and may not hold in real contacts. The 25 electron barriers that were calculated at 0.6 eV or less, with 1.5 eV or more for holes, were 0.5 eV too low on average. About a fifth of the library was added after this comparison: most of its magnets, ordered alloys and semimetals, every crystal of over 24 atoms, and those with Pr, Nd or a noble gas. Eleven electron barriers with those metals, seven of them Cr's, were then 0.77 eV off, or 0.43 without Cr on BN, which was 2.2 eV too low. Three more were stopped unfinished.", "properties": {"electron barrier": {"bar": "missed, with an error in a change of substrate of 0.63 eV, against a bar of 0.40 and 1.31 for predicting no change", "least_change_taken_as_resolved": "0.65 eV"}, "hole barrier": {"bar": "missed, with an error in a change of substrate of 0.80 eV, against a bar of 0.40 and 1.71 for predicting no change", "least_change_taken_as_resolved": "0.8 eV"}}, "failed": {"a barrier's change between two metals on one substrate": "an error of 0.44 eV, against a bar of 0.40 and 0.38 for predicting no change", "work of separation": "an error in a change of 1.04 J/m², against a bar of 0.45 and 0.54 for predicting no change"}}, "known_limit": "Against measurements of liquid metals on crystals with a gap, this method's works of separation did worse than predicting no change. They are those of ideal, clean faces, and can be many times the measured ones, above all on diamond, SiC and nitrides.", "warnings": ["Nothing tests how far the two crystals would react in time, or whether this interface could be grown. Other faces, endings or oxygen contents can give very different values."], "substrate": {"formula": "GeS", "space_group": "Pnma", "lattice_lengths_A": [10.519, 3.602, 4.409], "face": "(100)", "cells_in_the_ending": 1, "outer_planes_before_relaxing": "GeS, GeS at 2.5 Å", "on_the_relaxed_bare_face": "each element's outermost atom lies at a depth of 0.0 Å for Ge and 0.3 Å for S", "hse06_gap_eV": 1.69, "r2scan_rvv10_gap_without_spin_orbit_coupling_eV": 1.3, "spin_orbit_coupling_included": true, "bare_ionisation_energy_eV": 5.16, "bare_electron_affinity_eV": 3.47}, "film": {"formula": "WC", "space_group": "P-6m2", "lattice_lengths_A": [2.905, 2.905, 2.833], "face": "(10-11)", "cells_in_the_ending": 1, "outer_planes_before_relaxing": "W, C at 0.3 Å, W at 1.9 Å, C at 2.2 Å", "on_the_relaxed_bare_face": "each element's outermost atom lies at a depth of 0.0 Å for W and 0.2 Å for C", "note": "The lattice lengths are the unstrained crystal's, and the bare levels the strained film's.", "bare_work_function_eV": 4.16}, "fit": "3 cells of WC(10-11) on 2 of GeS(100), with [01-1-1] along [011], in 31.8 Å² and 82 atoms; the film is strained by +1.2% and −4.9% in the plane and +0.9% along its normal", "values": {"electron_barrier_eV": 0.52, "hole_barrier_eV": 1.17, "work_of_separation_J_per_m2": 2.11, "shortest_distance_across_A": 2.43, "interface_dipole_eV": 0.17}, "standard_errors": {}, "definitions": {"electron_barrier_eV": "The substrate's conduction edge less the Fermi level.", "hole_barrier_eV": "The Fermi level less the substrate's valence edge.", "work_of_separation_J_per_m2": "The energy to part the interface into two relaxed slabs, with the film still strained.", "shortest_distance_across_A": "The shortest distance between an atom of the substrate and one of the film.", "interface_dipole_eV": "How far joining raises the film's levels against the substrate's, from where a common vacuum level puts them."}, "search": ["the learned potential PET-MAD, with D3's dispersion, relaxed 32 placings, and has a work of separation of 2.32 J/m² for this one", "GeS ends, before relaxing and in one cell of its face, in GeS, GeS at 2.5 Å", "WC ends, before relaxing and in one cell of its face, in W, C at 0.3 Å, W at 1.9 Å, C at 2.2 Å"], "other_endings": [], "bonding": "shortest distance across 2.43 Å (C–Ge, the film's atom first); contacts within 1.17 times their covalent radii and 0.7 Å of both atoms' shortest: W–S 9.4 per nm² at 2.45–2.55 Å, W–Ge 18.9 per nm² at 2.59–3.04 Å", "structure": {"cell_A": [[3.602, 4.409, 0.0], [-3.602, 4.409, 0.0], [0.0, 0.0, 51.2]], "symbols": "Ge S S Ge Ge S S Ge Ge S S Ge Ge S S Ge Ge S S Ge Ge S S Ge Ge S S Ge Ge S S Ge Ge S S Ge Ge S S Ge C W C W C W C W C W C W C W C W C W C W C W C W C W C W C W C W C W C W C W C W C W", "substrate_atoms": 40, "positions_from_the_learned_potential_A": [[-0.9, 7.06, 6.9], [0.9, 4.25, 7.21], [-0.9, 6.47, 9.24], [-2.7, 4.87, 9.54], [2.7, 3.83, 12.26], [0.9, 2.24, 12.56], [-0.9, 4.44, 14.63], [0.9, 1.63, 14.92], [-0.9, 7.19, 17.52], [0.9, 4.38, 17.82], [-0.9, 6.58, 19.89], [-2.7, 4.99, 20.18], [2.7, 3.83, 22.78], [0.9, 2.24, 23.08], [-0.9, 4.44, 25.15], [0.9, 1.63, 25.44], [-0.91, 7.36, 27.74], [0.88, 4.46, 28.43], [-1.14, 6.57, 30.16], [-2.38, 4.75, 30.82], [-0.9, 2.65, 6.9], [-2.7, 4.25, 7.21], [-0.9, 2.06, 9.24], [0.9, 4.87, 9.54], [-0.9, 3.83, 12.26], [0.9, 6.64, 12.56], [2.7, 4.44, 14.63], [0.9, 6.03, 14.92], [-0.9, 2.78, 17.52], [-2.7, 4.38, 17.82], [-0.9, 2.17, 19.89], [0.9, 4.99, 20.18], [-0.9, 3.83, 22.78], [0.9, 6.64, 23.08], [2.7, 4.44, 25.15], [0.9, 6.03, 25.44], [-0.83, 2.74, 28.14], [-2.66, 4.3, 28.38], [-1.32, 2.23, 30.64], [1.26, 4.01, 30.84], [-1.44, 2.22, 44.3], [-2.91, 3.69, 44.0], [0.16, 6.62, 42.42], [-1.37, 2.22, 42.12], [-1.87, 3.68, 40.52], [0.2, 6.62, 40.2], [-0.3, 8.09, 38.62], [-1.83, 3.68, 38.29], [1.28, 6.62, 36.71], [-0.25, 8.09, 36.4], [-0.75, 3.68, 34.79], [1.31, 6.62, 34.49], [-2.81, 3.68, 32.97], [2.88, 5.17, 32.5], [2.17, 3.69, 44.3], [0.69, 5.16, 44.0], [0.16, 3.68, 42.42], [2.23, 3.69, 42.12], [1.73, 5.15, 40.52], [0.2, 3.68, 40.2], [-0.3, 5.15, 38.62], [1.78, 5.15, 38.29], [1.27, 3.68, 36.71], [-0.25, 5.15, 36.4], [2.85, 5.15, 34.79], [1.32, 3.69, 34.47], [0.79, 5.16, 32.97], [-0.71, 6.62, 32.6], [-1.44, 5.16, 44.3], [0.69, 2.22, 44.0], [0.16, 0.74, 42.42], [-1.37, 5.16, 42.12], [1.73, 2.21, 40.52], [0.2, 0.74, 40.2], [-0.3, 2.21, 38.62], [1.78, 2.21, 38.29], [-2.33, 5.15, 36.71], [-0.25, 2.21, 36.39], [-0.76, 6.62, 34.84], [-2.28, 5.15, 34.47], [0.84, 2.21, 32.92], [-0.73, 3.66, 32.51]], "relaxed_positions_A": [[-0.9, 7.06, 6.9], [0.9, 4.25, 7.21], [-0.9, 6.47, 9.24], [-2.7, 4.87, 9.54], [2.7, 3.83, 12.26], [0.9, 2.24, 12.56], [-0.9, 4.44, 14.63], [0.9, 1.63, 14.92], [-0.9, 7.19, 17.52], [0.9, 4.38, 17.82], [-0.9, 6.58, 19.89], [-2.7, 4.99, 20.18], [2.7, 3.83, 22.78], [0.9, 2.24, 23.08], [-0.9, 4.44, 25.15], [0.9, 1.63, 25.44], [-0.9, 7.34, 27.77], [0.89, 4.41, 28.49], [-1.04, 6.5, 30.08], [-2.38, 4.79, 30.85], [-0.9, 2.65, 6.9], [-2.7, 4.25, 7.21], [-0.9, 2.06, 9.24], [0.9, 4.87, 9.54], [-0.9, 3.83, 12.26], [0.9, 6.64, 12.56], [2.7, 4.44, 14.63], [0.9, 6.03, 14.92], [-0.9, 2.78, 17.52], [-2.7, 4.38, 17.82], [-0.9, 2.17, 19.89], [0.9, 4.99, 20.18], [-0.9, 3.83, 22.78], [0.9, 6.64, 23.08], [2.7, 4.44, 25.15], [0.9, 6.03, 25.44], [-0.85, 2.71, 28.18], [-2.64, 4.29, 28.38], [-1.35, 2.25, 30.62], [1.27, 3.93, 30.9], [-1.45, 2.22, 44.27], [-2.92, 3.69, 43.97], [0.15, 6.63, 42.39], [-1.38, 2.22, 42.08], [-1.88, 3.69, 40.48], [0.19, 6.63, 40.16], [-0.31, 8.1, 38.58], [-1.84, 3.69, 38.26], [1.26, 6.63, 36.68], [-0.27, 8.1, 36.36], [-0.76, 3.69, 34.79], [1.31, 6.63, 34.47], [-2.84, 3.7, 32.98], [2.86, 5.18, 32.52], [2.15, 3.69, 44.27], [0.68, 5.16, 43.97], [0.15, 3.69, 42.39], [2.22, 3.69, 42.08], [1.72, 5.16, 40.48], [0.19, 3.69, 40.16], [-0.31, 5.16, 38.58], [1.76, 5.16, 38.26], [1.26, 3.69, 36.68], [-0.27, 5.16, 36.36], [2.84, 5.16, 34.78], [1.31, 3.69, 34.43], [0.77, 5.15, 32.96], [-0.7, 6.63, 32.6], [-1.45, 5.16, 44.27], [0.68, 2.22, 43.97], [0.15, 0.75, 42.39], [-1.38, 5.16, 42.08], [1.72, 2.22, 40.48], [0.19, 0.75, 40.16], [-0.31, 2.22, 38.58], [1.76, 2.22, 38.26], [-2.34, 5.16, 36.68], [-0.26, 2.22, 36.36], [-0.75, 6.63, 34.8], [-2.3, 5.16, 34.44], [0.85, 2.22, 32.89], [-0.75, 3.66, 32.53]], "largest_force_eV_per_A": 0.057}, "run_times": ["structure search with the learned potential PET-MAD and D3 (82 atoms): 167 s on 16 vCPUs (AMD EPYC).", "r²SCAN+rVV10 potentials and edges of a bulk crystal in our DFT code (8 atoms): 6 s on 16 vCPUs (Intel Xeon).", "HSE06 band edges of a bulk crystal in our DFT code (8 atoms): 6 s on 16 vCPUs (AMD EPYC).", "r²SCAN+rVV10 relaxation of a slab in our DFT code, 3 runs (40 to 82 atoms): 113 to 314 s each on 16 vCPUs (AMD EPYC, Intel Xeon).", "r²SCAN+rVV10 single point of a slab in our DFT code, 3 runs (40 to 82 atoms): 30 to 199 s each on 16 vCPUs (AMD EPYC, Intel Xeon)."]}